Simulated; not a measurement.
{"formula": "Fr4Ca3Cl10", "space_group": "I4/mmm", "property": "effective masses", "method": {"name": "r²SCAN+rVV10 without spin–orbit coupling or phonons, as the bare bands' conductivity masses, averaged over each edge's carriers at 300 K", "program": "The DFT code and BoltzTraP2 26.3.1"}, "notes": ["A carrier's mass is the harmonic mean over directions.", "The distance to the next band is the least at one k-point, among the states within 0.1 eV of the edge.", "Coordinates of k are in the reciprocal axes of the conventional cell.", "The remaining notes are on the crystal's structure and ground state.", "Nearly all the compounds of Fr from which the hull is built are copies of like elements' compounds, so a missing competing phase is likelier than usual.", "The gap of a halide in r²SCAN+rVV10 is typically 25 to 35% too narrow, by our tests."], "caution": "Some of these results are doubtful; see the notes after them.", "values": {"electron_mass_mₑ": 0.51, "electron_masses_by_direction_mₑ": {"in the ab plane": 0.41, "along c": 1.0}, "electron_density_of_states_mass_mₑ": 0.5, "effective_density_of_conduction_states_at_300_K_per_cm3": 8.8e+18, "conduction_bottom_at": "Γ", "distance_to_the_next_conduction_band_eV": 0.45, "hole_mass_mₑ": 6.2, "hole_masses_by_direction_mₑ": {"in the ab plane": 4.5, "along c": 27}, "hole_density_of_states_mass_mₑ": 10, "effective_density_of_valence_states_at_300_K_per_cm3": 8.2e+20, "valence_top_at": "zone-boundary point k = (0.5, 0.5, 0)", "distance_to_the_next_valence_band_eV": 0.0}, "structure": {"cell": {"a": 5.377, "c": 38.909}, "sites": [["Fr", "4e", 0, 0, 0.2983], ["Fr", "4e", 0, 0, 0.4316], ["Ca", "2a", 0, 0, 0], ["Ca", "4e", 0, 0, 0.1393], ["Cl", "4c", 0, 0.5, 0], ["Cl", "4e", 0, 0, 0.0694], ["Cl", "4e", 0, 0, 0.2086], ["Cl", "8g", 0, 0.5, 0.1372]], "relaxed_in": "r²SCAN+rVV10", "starting_structure": "a guess, made by putting other elements into another crystal's structure, with its cell estimated from like compounds, by learned potentials and a fit to DFT's volumes"}, "ground_state": {"method": "r²SCAN+rVV10", "program": "dft", "energy_above_hull_meV_per_atom": 2, "magnetic_order": "none"}, "notes_on_the_results": {"on_the_method": {"known_error": "We have no test on bands as narrow as its holes', whose masses depend strongly on the functional, and whose real carriers often hop as small polarons, while in our tests the electrons' masses of 12 semiconductors were 8% off HSE06's."}}, "run_times": {"this_property": ["r²SCAN+rVV10 single point with band energies, 5 runs (17 atoms, 25 k-points): from 16 s (bands at 21 k-points) to 1.9 min (bands at 320 k-points) on 16 vCPUs (Intel Xeon), summing to 5.2 min.", "BoltzTraP2, band interpolation and Boltzmann transport (17 atoms, 12 bands, 202 irreducible k-points): 4 s on 4 vCPUs (AMD EPYC).", "Together these used 84 vCPU-minutes."]}}